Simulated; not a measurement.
{"formula": "BaLa2RuO7", "space_group": "P2_1/c", "property": "effective masses", "method": {"name": "r²SCAN without spin–orbit coupling or phonons, as the bare bands' conductivity masses, averaged over each edge's carriers at 300 K", "program": "The DFT code and BoltzTraP2 26.3.1"}, "notes": ["A carrier's mass is the harmonic mean over directions.", "The distance to the next band is the least at one k-point, among the states within 0.1 eV of the edge.", "The masses are averaged over magnetic domains.", "The moments are held in their order, which a real crystal may have lost at 300 K. Another order, even of nearly the same energy, can halve or double a heavy mass.", "The remaining notes are on the crystal's structure and ground state.", "r²SCAN can choose the wrong magnetic order, or give one to a crystal that really has none."], "caution": "Some of these results are doubtful; see the notes after them.", "structure": {"cell": {"a": 8.771, "b": 5.803, "c": 12.829, "beta": 104.35}, "sites": [["Ba", "4e", 0.0132, 0.0226, 0.3629], ["La", "4e", 0.3008, 0.5166, 0.4203], ["La", "4e", 0.4326, 0.0071, 0.634], ["Ru", "4e", 0.2195, 0.0276, 0.1618], ["O", "4e", 0.0035, 0.0211, 0.154], ["O", "4e", 0.1918, 0.2416, 0.0446], ["O", "4e", 0.2042, 0.7393, 0.5641], ["O", "4e", 0.2438, 0.202, 0.7554], ["O", "4e", 0.2625, 0.6648, 0.7865], ["O", "4e", 0.442, 0.0405, 0.1741], ["O", "4e", 0.491, 0.2347, 0.4924]], "relaxed_in": "r²SCAN", "starting_structure": "a guess, made by putting other elements into another crystal's structure, and relaxing or resizing it with learned potentials"}, "values": {"electron_mass_mₑ": 22, "electron_masses_by_direction_mₑ": {"along c": 13, "normal to the bc plane": 24, "along b": 44}, "electron_density_of_states_mass_mₑ": 9.8, "effective_density_of_conduction_states_at_300_K_per_cm3": 7.7e+20, "distance_to_the_next_conduction_band_of_its_spin_eV": 0.01, "hole_mass_mₑ": 13, "hole_masses_by_direction_mₑ": {"at 2° from [10−1]": 5.9, "at 24° from [101]": 27, "along b": 31}, "hole_density_of_states_mass_mₑ": 9.8, "effective_density_of_valence_states_at_300_K_per_cm3": 7.7e+20, "distance_to_the_next_valence_band_of_its_spin_eV": 0.01}, "ground_state": {"method": "r²SCAN", "program": "dft", "energy_above_hull_meV_per_atom": 0, "magnetic_order": "antiferromagnetic"}, "notes_on_the_results": {"notes": ["The gap of these bands, 0.16 eV, is well under HSE06's, 1.30, but HSE06 can overstate the gaps of such compounds, so either may be the nearer.", "The real crystal may be a metal, without these band edges.", "The magnetic cell is twice as large as the crystal's primitive cell. That folds the bands, so the next band can be the same one, brought from another wavevector.", "The remaining notes are on the crystal's structure and ground state.", "Without a U, the gap in r²SCAN of a compound with moments on an open d shell can be several times too narrow.", "The ground state leaves out spin–orbit coupling, which is strong on Ru, and can change or remove the moments, and with them the order and any gap."], "on_the_method": {"known_error": "We have no test on magnets or on bands as narrow as its electrons' and holes', whose masses depend strongly on the functional, and whose real carriers often hop as small polarons."}}, "run_times": {"this_property": ["r²SCAN single point with band energies, 11 runs (88 atoms, 72 k-points, spin-polarised): from 2.8 min (bands at 1 k-point) to 11 min (bands at 108 k-points) on 16 vCPUs (AMD EPYC), summing to 74 min.", "BoltzTraP2, band interpolation and Boltzmann transport (88 atoms, 24 bands, 270 irreducible k-points): 5 s on 4 vCPUs (AMD EPYC).", "Together these used 20 vCPU-hours."]}}